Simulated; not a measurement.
{"title": "Ga (adatom) + In (top layer) → Ga (top layer) + In (adatom), on InN(11-20)", "sort": "incorporation of an adatom", "process": "epitaxy on InN from the vapour, or its doping, pretreatment or contamination", "equation": "Ga (adatom) + In (top layer) → Ga (top layer) + In (adatom)", "surface": "InN(11-20): the unreconstructed a-plane. It is clean.", "series": [{"series": "incorporation of an adatom, as the face changes (dopant: Ga; its sublattice: cation sites; crystal: InN; cover: none)", "what_changes": "the face", "here": "(11-20)"}, {"series": "incorporation of an adatom, as the dopant changes (its sublattice: cation sites; crystal: InN; face: (11-20); cover: none)", "what_changes": "the dopant", "here": "Ga"}, {"series": "incorporation of an adatom, as the crystal changes (dopant: Ga; its sublattice: cation sites; face: (11-20); cover: none)", "what_changes": "the crystal", "here": "InN"}], "method": {"slab": "The slab has 5 atomic layers, and was built at the bulk's r²SCAN+rVV10 lattice constants. Its lowest layer is held, as is the underside's ending of H. The top's reconstruction and cover were chosen, and weren't tested against others. For this record DFT relaxed all but the 32 held atoms of the slab's 97 (GaIn₄₀N₄₀H₁₆), in a periodic cell of 12.25 by 11.41 Å at 90° (1.40 nm²) that is 22.5 Å high.", "dft": "Plane-wave PAW DFT in our DFT code, with a cutoff of 510 eV (around which the plane waves fade out), a 2×2 mesh of k-points shifted from Γ by 0.5 and 0.5 of a step, Gaussian smearing of 0.02 eV and a dipole correction. Structures were converged on r²SCAN+rVV10's own forces, to 0.03 eV/Å unless a doubt says otherwise, by our optimiser, in which a learned potential only chooses the next point. Each energy is then a single point with a search for lower electronic states, magnetic ones included. The values in HSE06-D3(BJ), rev-vdW-DF2 and RPBE are such single points on r²SCAN+rVV10's structures, and not those methods' own minima or saddles. RPBE has no dispersion term, so can put a state that dispersion binds, as it does a large adsorbed molecule, far too high.", "search": "Where a state's sites or forms were searched, that was done with the potential PET-MAD (PET-MAD-S 1.6, learned from r²SCAN without spin), with D3(BJ) added. DFT relaxed the lowest few, and its lowest is given, passing over any that were seen to have split or swapped atoms. A lower form may exist. DFT also began from forms that like cases had found.", "warnings": "The optimiser's points go through the program's interface for dynamics, which can warn of a trajectory's energy whenever the search jumps to an unrelated structure. A real change of electronic state at a given structure shows against its single point, and is then listed as a doubt."}, "known_errors": ["This sort of energy hasn't been checked against measurements.", "On our structures, mostly of non-metals, VASP's single points repeated 133 of r²SCAN+rVV10's barriers to 0.008 eV on average (1% of their mean size), and 159 reaction energies to 0.012 eV (1%). A finer k-mesh moved such values by under 0.01 eV on average (under 1%), and by 0.17 eV at most.", "Energies are electronic ones, extrapolated to no smearing, with no zero-point, thermal or entropy terms and no spin–orbit coupling. They hold for this slab and coverage, and the slab's size wasn't varied for this case."], "doubts": ["Some of these results are doubtful; see the notes after them."], "values": [{"quantity": "incorporation energy", "definition": "The change in energy as an adatom of Ga and one In atom of the top layer swap roles, which is negative where that is favoured. Each adatom is in the lowest place that was found near the site, other than those in which it enters the lattice, which can be lower. The displaced atom is kept out of the dopant's own bonds, where it can lie lower. No path between the two was calculated.", "eV": {"r²SCAN+rVV10": -1.27, "HSE06-D3(BJ)": -1.31, "rev-vdW-DF2": -1.18, "RPBE": -1.18}, "agreement": "The slab's 3 methods with dispersion agree on the sign, and span 0.13 eV, or 10% of r²SCAN+rVV10's value. RPBE, without dispersion, has the same sign as r²SCAN+rVV10."}], "states": {"about": "All of these are r²SCAN+rVV10's, unless a key names another method. An atom's number is its place in the cell, and a bonded neighbour is any atom within about 1.3 times the sum of the covalent radii, which at a saddle can be a mere contact. Atoms' moments are Hirshfeld's. A slab's gap and edges are those of the whole thin slab at its k-points, surface states and underside included, so they aren't the material's own. Those points omit Γ, so they can overstate even the slab's gap, and serve only to compare states. The dipole is the whole cell's, and is positive where its positive end is on top.", "each": [{"state": "Ga as an adatom", "formula": "GaIn₄₀N₄₀H₁₆", "forms_relaxed_by_dft": 2, "bonded_neighbours_Å": {"Ga97": "N16 1.97, In6 2.96, In2 3.02, In18 3.03", "In10": "N12 2.07, N7 2.08, N24 2.14"}, "bader_charges_e": {"Ga97": 0.43, "In10": 1.43}, "moments_muB": {"cell": 1.0, "Ga97": 0.24, "In6": 0.2, "In2": 0.16}, "gap_eV": {"r²SCAN+rVV10": 0.61, "HSE06-D3(BJ)": 0.95}, "band_edges_from_the_vacuum_eV": {"r²SCAN+rVV10": {"highest_filled": -4.62, "lowest_empty": -4.01}, "HSE06-D3(BJ)": {"highest_filled": -4.67, "lowest_empty": -3.72}}, "dipole_e_Å": 0.48, "positions_Å": "In2 7.15 0.14 14.53; In6 11.23 2.93 14.57; N7 5.06 5.05 14.56; In10 6.96 5.85 14.33; N12 7.21 7.89 14.54; N16 11.16 -0.63 14.53; In18 10.16 0.05 12.62; N24 8.16 5.05 12.74; Ga97 9.94 0.48 15.61"}, {"state": "Ga in the top layer, and the In atom that it displaced as an adatom nearby", "formula": "GaIn₄₀N₄₀H₁₆", "forms_relaxed_by_dft": 5, "bonded_neighbours_Å": {"In97": "N11 2.28, In1 3.07, In13 3.12, In29 3.27", "Ga10": "N12 1.84, N7 1.86, N24 1.92"}, "bader_charges_e": {"In97": 0.46, "Ga10": 1.51}, "moments_muB": {"cell": 1.0, "In97": 0.27, "In1": 0.19, "In13": 0.15}, "gap_eV": {"r²SCAN+rVV10": 0.63, "HSE06-D3(BJ)": 0.95}, "band_edges_from_the_vacuum_eV": {"r²SCAN+rVV10": {"highest_filled": -4.62, "lowest_empty": -3.99}, "HSE06-D3(BJ)": {"highest_filled": -4.66, "lowest_empty": -3.71}}, "dipole_e_Å": 0.5, "positions_Å": "In1 0.98 11.53 14.57; N7 5.25 5.12 14.40; Ga10 6.91 5.89 14.09; N11 1.11 7.93 14.53; N12 7.11 7.70 14.40; In13 5.22 8.58 14.47; N24 8.11 5.08 12.82; In29 2.08 8.61 12.65; In97 2.48 9.19 15.84"}]}, "notes_on_the_results": {"doubts": ["As DFT relaxed the state “Ga in the top layer, and the In atom that it displaced as an adatom nearby”, In1–In97 formed."]}, "run_times": ["relaxations with the learned potential PET-MAD and D3(BJ), 2 runs (97 atoms): 96 to 116 s each on 8 vCPUs (Intel Xeon).", "r²SCAN+rVV10 relaxation in our DFT code, with the learned potential PET-MAD choosing the steps, 7 runs (97 atoms): 193 to 608 s each on 16 vCPUs (AMD EPYC, Intel Xeon).", "r²SCAN+rVV10 single point in our DFT code, with a search for lower electronic states, 7 runs (97 atoms): 110 to 757 s each on 16 vCPUs (AMD EPYC, Intel Xeon).", "rev-vdW-DF2 single point in our DFT code, with a search for lower electronic states, 2 runs (97 atoms): 292 to 436 s each on 16 vCPUs (AMD EPYC).", "RPBE single point in our DFT code, with a search for lower electronic states, 2 runs (97 atoms): 307 to 311 s each on 16 vCPUs (AMD EPYC).", "HSE06-D3(BJ) single point in our DFT code, with a search for lower electronic states, 2 runs (97 atoms): 23 to 24 s each on one H100."]}